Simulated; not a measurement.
{"formula": "Fr2ReCl6", "space_group": "Fm-3m", "property": "Bader charges", "method": {"name": "r²SCAN+rVV10, with Bader's analysis of the density", "program": "our DFT code", "known_error": "In our tests on over 100 crystals, our DFT code's and VASP's mean charges of an element differed by 0.01 e in the median, and by about 0.3 e at most, in perchlorates, where our DFT code's match a calculation with all the electrons."}, "notes": ["A Bader charge is not an oxidation state: in a salt it's usually smaller, and in an alloy it also counts how the atoms share the space.", "Our own script averages the atoms' charges, and gives any maximum of the density on a bond between two like atoms of a non-metal or metalloid to those atoms.", "The values leave out spin–orbit coupling.", "The remaining notes are on the crystal's structure and ground state.", "Nearly all the compounds of Fr from which the hull is built are copies of like elements' compounds, so a missing competing phase is likelier than usual.", "Without a U, the gap in r²SCAN+rVV10 of a compound with moments on an open d shell can be several times too narrow.", "With spin–orbit coupling a gap in r²SCAN+rVV10 is usually too narrow, so it needn't be nearer the real one than the gap without.", "The magnetic orders were compared without spin–orbit coupling, which is strong on Re, and can change which is lowest.", "r²SCAN+rVV10 can choose the wrong magnetic order, or give one to a crystal that really has none."], "values": {"mean_charges_e": {"Fr": 0.89, "Re": 1.82, "Cl": -0.6}, "mean_basin_volumes_Å3": {"Fr": 39.2, "Re": 13.3, "Cl": 30.2}}, "structure": {"cell": {"a": 10.328}, "sites": [["Fr", "8c", 0.25, 0.25, 0.25], ["Re", "4a", 0, 0, 0], ["Cl", "24e", 0.2295, 0, 0]], "relaxed_in": "r²SCAN+rVV10", "starting_structure": "a guess, made by putting other elements into another crystal's structure, with its cell estimated from like compounds, by learned potentials and a fit to DFT's volumes"}, "ground_state": {"method": "r²SCAN+rVV10", "program": "our DFT code", "energy_above_hull_meV_per_atom": 0, "magnetic_order": "antiferromagnetic"}, "run_times": {"this_property": ["Our DFT code, r²SCAN+rVV10 single point with Bader charges (18 atoms, 108 k-points, spin-polarised): 31 s on 16 vCPUs (Intel Xeon)."]}}